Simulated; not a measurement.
{"property": "local vibrational modes of a defect", "host": "wurtzite AlN", "formula": "AlN", "defect": "Si on a site of Al paired with a vacancy of Al", "symbol": "Si_Al–v_Al", "charge": "-2", "space_group_of_the_host": "P6_3mc", "series": ["Local modes of Si on a site of Al paired with another defect, in wurtzite AlN", "Local modes of Si_Al–v_Al in wurtzite AlN, by charge", "Local modes of Si_Al–v_Al(-2) across hosts"], "method": "Every value is calculated by DFT, and not measured, in the plane-wave PAW program VASP 6.6.1, and is in the meta-GGA r²SCAN unless it's under another method's name. The cell has 72 sites, on the lattice of r²SCAN in our DFT code, with one mean-value k-point, a cutoff of 500 eV and the PAW files Al, N_GW_new and Si. Its charge has a uniform background, and its forces no correction for that. Each run began with a rough one in PBEsol, from neutral atoms, whose mismatch in charge can set off a BRMIX warning there. The form and spin that it starts from were the lowest at this charge in HSE06, in a search of many sites, shapes and spins in our DFT code, on an earlier build, in which this charge is stable for some Fermi levels. That leaves out states whose carrier spreads into the host's bands. Such a search misses a lower form in about 4% of cases. r²SCAN relaxed that start, and moved the light atom (Si#1) by ±0.02 Å along three axes. The other force constants began as the perfect supercell's in r²SCAN, with guessed springs for new bonds. Those that a local mode needs were then calculated, by further moves along it, until at least 95% of it lay along calculated moves. That analysis is by our own code. To compare methods, the screened hybrid HSE06 and the GGAs PBEsol and RPBE were each set to relax the defect in that cell, and to move it there along the highest of those modes, up to three (only the highest of a degenerate set), allowing for a small change in their shape. All keep that one lattice. Each method's own would change its values. There is no dispersion term, spin–orbit coupling, temperature or zero-point expansion of the lattice.", "lab_check": "For modes of heavier atoms, r²SCAN passed a check against 45 measured lines in semiconductors, with none in an oxide. It found no mode for one. Its harmonic values of the rest were 2.0% off on average and 9% at worst, and its changes between defects in one host were 8% off, with the right sign in 269 of the 270 that were over 3%. HSE06 was about 2% off, and PBEsol and RPBE 3 to 4% too low. Over both H and heavier atoms, 45 isotope shifts were 4.6% off. Most of the measured lines were read in abstracts, reviews and tables, and no mode in a gap of the host's bands was among them.", "known_error": "In 95 defects in oxides, nitrides and other crystals with wide gaps, a cell of about twice this size changed local modes by 0.5% on average and 2.6% at most, but for one that relaxed otherwise. A 2×2×2 k-mesh changed those of about 120 defects by 0.2% on average and 3% at most. Harder PAW files at 950 eV changed 115 defects' modes by 0.5% on average and 7% at most. Moving every atom changed three defects' by at most 0.2%. A mode near a band's edge can count as local in one cell and not in another, and one can be missed if it's weakly localised, above all in a gap, or if it lies mostly on a displaced neighbour. Under 1,000 cm⁻¹ HSE06's values, which come from its forces, are now and then rough. ", "definitions": "A local mode here lies outside the perfect crystal's phonon bands (over 1% above their top, or in a gap and 2.5% clear of them), and has at least 30% of its kinetic energy on the light atoms and their neighbours. The defect's other atoms may have modes of their own, which are given apart, and only where they were calculated and lie over 2% above the bands. The point group is that of the atoms within about 3 Å of the defect, to 0.05 Å. Modes that it makes degenerate are given as one, at their mean, since the cell's shape and its k-points can split them, and can lower the point group too. Wavenumbers are harmonic unless they're called anharmonic, and are for each element's commonest isotope. Whether a mode shows in infrared absorption or Raman scattering isn't calculated. A light atom's force constants and own wavenumbers are with every other atom held, along its three principal axes, and aren't lines of a spectrum. Its quartiles are those of the wavenumbers among which its kinetic energy along that axis is shared once all atoms move. Inside the host's bands these are rough, since they rest mostly on the perfect crystal's force constants, and are no sharp lines. A small v is a vacancy.", "notes": ["In the run with a net spin of 2 μB the energy stopped changing before the density was self-consistent, so that energy is rough."], "structure_in_r²SCAN": {"shape": "One Si lies on a 4-fold site of Al, with 4 N at 1.68 to 1.81 Å. A 4-fold site of Al is empty, 3.10 Å from the Si.", "point_group": "C1", "atoms_Å": {"Si#1": "0.000 0.000 0.000", "N#2": "-0.162 -1.553 -0.618", "N#3": "1.467 0.877 -0.546", "N#4": "0.014 0.038 1.798", "N#5": "-1.453 0.925 -0.541"}, "largest_force_left_eV/Å": 0.005}, "electrons_in_r²SCAN": {"net_spin_μB": 0, "least_gap_within_one_spin_at_the_k_point_eV": 4.42, "energies_of_other_net_spins_above_it_unrelaxed_eV": {"2 μB": 4.64}}, "top_of_the_host's_phonon_bands_in_r²SCAN": "898 cm⁻¹, from the force constants of a perfect cell of 160 sites. Those lack the long-range field of the longest longitudinal optical waves, which may lie higher, or in a gap. Without that field a gap among the optical bands can also close, and a mode in it then isn't listed.", "local_modes": [{"r²SCAN_wavenumber_cm⁻¹": 987, "degeneracy": 1, "lies": "10% above the host's phonon bands", "motion": "It mainly stretches N#2–Si#1.", "shares_of_its_kinetic_energy": {"N#2": 0.68, "Si#1": 0.21}, "moves_for_a_longest_of_1": {"Si#1": "0.06 0.36 0.15", "N#2": "-0.23 -0.91 -0.36", "N#5": "-0.06 0.01 -0.02"}, "changes_of_bonds_with_those_moves": {"Si#1–N#2": 1.39, "Si#1–N#3": -0.16, "Si#1–N#4": -0.13}, "direction_of_Si#1's_move": "68° from the c axis", "isotopes_in_r²SCAN": [{"change": "³⁰Si in place of ²⁸Si at Si#1", "wavenumber_cm⁻¹": 980, "shift_cm⁻¹": -6.9}, {"change": "¹⁵N in place of ¹⁴N at N#2", "wavenumber_cm⁻¹": 965, "shift_cm⁻¹": -22.2}], "by_method_cm⁻¹": {"r²SCAN": 987, "HSE06": 995, "PBEsol": 973, "RPBE": 973}, "methods'_range_as_%_of_their_mean": 2.3}], "light_atoms_in_r²SCAN": [{"atom": "Si#1", "neighbours_Å": {"N#2": 1.679, "N#3": 1.794, "N#4": 1.799, "N#5": 1.806}, "principal_axes": [{"axis": "0.20 0.91 0.37", "force_constant_eV/Å²": 41.9, "own_wavenumber_cm⁻¹": 638, "quartiles_cm⁻¹": [340, 520, 830]}, {"axis": "0.63 0.17 -0.75", "force_constant_eV/Å²": 28.5, "own_wavenumber_cm⁻¹": 526, "quartiles_cm⁻¹": [300, 450, 680]}, {"axis": "0.75 -0.39 0.54", "force_constant_eV/Å²": 26.1, "own_wavenumber_cm⁻¹": 504, "quartiles_cm⁻¹": [290, 430, 580]}]}], "bonds_by_method_Å": {"Si#1–N#2": {"r²SCAN": 1.679, "HSE06": 1.678, "PBEsol": 1.685, "RPBE": 1.686}}, "host_crystal": {"primitive_cell_Å": ["3.1071 0.0000 0.0000", "-1.5536 2.6908 0.0000", "0.0000 0.0000 4.9789"], "supercell_matrices": {"72 sites": [[-3, -1, -1], [3, 1, -1], [0, -3, 1]]}}, "run_times": ["r²SCAN relaxation, force constants and local modes, in VASP, in the small cell (71 atoms): 1,254 s on 16 vCPUs (AMD EPYC).", "HSE06 relaxation and displacements, in VASP, in the small cell (71 atoms): 754 s on 16 vCPUs (AMD EPYC).", "PBEsol relaxation and displacements, in VASP, in the small cell (71 atoms): 160 s on 16 vCPUs (AMD EPYC).", "RPBE relaxation and displacements, in VASP, in the small cell (71 atoms): 118 s on 16 vCPUs (AMD EPYC).", "r²SCAN single point at another spin, in VASP, in the small cell (71 atoms): 190 s on 16 vCPUs (AMD EPYC)."]}